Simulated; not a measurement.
{"formula": "BaAg8As4", "space_group": "I4/m", "property": "Bader charges", "method": {"name": "r²SCAN, with Bader's analysis of the density", "program": "our DFT code", "known_error": "In our tests on over 100 crystals, our DFT code's and VASP's mean charges of an element differed by 0.01 e in the median, and by about 0.3 e at most, in perchlorates, where our DFT code's match a calculation with all the electrons."}, "notes": ["A Bader charge is not an oxidation state: in a salt it's usually smaller, and in an alloy it also counts how the atoms share the space.", "Our own script averages the atoms' charges, and gives any maximum of the density on a bond between two like atoms of a non-metal or metalloid to those atoms.", "Electrons between the atoms, as in an electride, count as an atom's unless the density has a maximum there."], "values": {"mean_charges_e": {"Ba": 1.43, "Ag": 0.1, "As": -0.57}, "mean_basin_volumes_Å3": {"Ba": 29.6, "Ag": 18.4, "As": 25.0}}, "structure": {"cell": {"a": 11.248, "c": 4.367}, "sites": [["Ba", "2a", 0, 0, 0], ["Ag", "8h", 0.0317, 0.3675, 0], ["Ag", "8h", 0.2079, 0.6836, 0], ["As", "8h", 0.2568, 0.438, 0]], "relaxed_in": "r²SCAN", "starting_structure": "a guess, made by putting other elements into another crystal's structure, and relaxing or resizing it with learned potentials"}, "ground_state": {"method": "r²SCAN", "program": "our DFT code", "energy_above_hull_meV_per_atom": 91, "magnetic_order": "none"}, "run_times": {"this_property": ["Our DFT code, r²SCAN single point with Bader charges (13 atoms, 375 k-points): 24 s on 16 vCPUs (Intel Xeon)."]}}